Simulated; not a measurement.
{"formula": "BaBiVO5", "space_group": "P-1", "property": "elastic stiffness", "method": {"name": "r²SCAN, from the stresses under strains of about 1% with the atoms relaxed, at 0 K", "program": "dft", "known_error": "In our tests of r²SCAN on semiconductors and insulators without moments, the bulk modulus was typically 6% from the measured one (167 crystals), and the shear modulus 4%, mostly too high (57)."}, "notes": ["The constants are the independent ones, in Voigt's notation, with x along a and y in the plane of a and b.", "The first three moduli are a polycrystal's, as Hill's means of Reuss's and Voigt's bounds, and they give the sound speeds and the Debye temperature. The hydrostatic bulk modulus is a single crystal's, in the limit of zero pressure. The minimum conductivity is Cahill's estimate of what vibrations alone would carry in the same solid fully disordered, at high temperature, and isn't the crystal's.", "An elastically stable crystal can still have unstable vibrations.", "The values leave out spin–orbit coupling.", "The remaining notes are on the crystal's structure and ground state.", "With spin–orbit coupling a gap in r²SCAN is usually too narrow, so it needn't be nearer the real one than the gap without."], "caution": "Some of these results are doubtful; see the notes after them.", "values": {"bulk_modulus_GPa": 32.2, "shear_modulus_GPa": 22.2, "young_modulus_GPa": 54.1, "poisson_ratio": 0.22, "elastically_stable": true, "elastic_constants_GPa": {"C11": 53.7, "C12": 24.6, "C13": 20.5, "C22": 90.3, "C23": 9.5, "C33": 64.5, "C44": 27.6, "C55": 27.7, "C66": 30.7, "C14": 0.1, "C15": 10.1, "C16": -5.8, "C24": 6.8, "C25": 3.3, "C26": -20.2, "C34": -12.0, "C35": 12.6, "C36": 19.5, "C45": 8.7, "C46": -0.5, "C56": 8.8}, "density_g_per_cm3": 5.74, "hydrostatic_bulk_modulus_GPa": 29.2, "bulk_modulus_bounds_GPa": [29.2, 35.3], "shear_modulus_bounds_GPa": [16.9, 27.5], "universal_anisotropy_index": 3.3, "bulk_over_shear_modulus": 1.45, "young_moduli_along_x_y_z_GPa": [37.3, 60.6, 31.3], "linear_compressibilities_along_x_y_z_per_TPa": [13.4, 6.16, 14.7], "longitudinal_sound_speed_km_per_s": 3.28, "transverse_sound_speed_km_per_s": 1.97, "mean_sound_speed_km_per_s": 2.18, "debye_temperature_K": 251, "minimum_lattice_thermal_conductivity_W_per_m_K": 0.6}, "structure": {"cell": {"a": 6.182, "b": 7.26, "c": 7.247, "alpha": 106.83, "beta": 101.57, "gamma": 109.85}, "sites": [["Ba", "2i", 0.1899, 0.3349, 0.1258], ["Bi", "2i", 0.3939, 0.9572, 0.7473], ["V", "2i", 0.1756, 0.3571, 0.652], ["O", "2i", 0.0369, 0.1827, 0.4018], ["O", "2i", 0.0339, 0.6413, 0.2328], ["O", "2i", 0.2737, 0.9685, 0.9989], ["O", "2i", 0.3432, 0.6066, 0.6607], ["O", "2i", 0.3814, 0.2949, 0.7927]], "relaxed_in": "r²SCAN", "starting_structure": "a guess, made by putting other elements into another crystal's structure, and relaxing or resizing it with learned potentials"}, "ground_state": {"method": "r²SCAN", "program": "dft", "energy_above_hull_meV_per_atom": 0, "magnetic_order": "none"}, "notes_on_the_results": {"notes": ["The crystal is so anisotropic that its polycrystal's shear modulus, and what follows from that, is only a rough guide.", "The remaining notes are on the crystal's structure and ground state.", "Without spin–orbit coupling, a wide gap in r²SCAN of an oxide of Bi is typically within about 10% of the measured edge of absorption."]}, "run_times": {"this_property": ["r²SCAN relaxation in a fixed cell for the elastic constants, 13 runs (16 atoms, 80 k-points): from 17 s (2 steps) to 39 s (6 steps) on 16 vCPUs (AMD EPYC), summing to 6.1 min."]}}